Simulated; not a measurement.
{"formula": "Mg2Cu6P5", "space_group": "I4/mmm", "property": "Bader charges", "method": {"name": "r²SCAN, with Bader's analysis of the density", "program": "our DFT code", "known_error": "In our tests on over 100 crystals, our DFT code's and VASP's mean charges of an element differed by 0.01 e in the median, and by about 0.3 e at most, in perchlorates, where our DFT code's match a calculation with all the electrons."}, "notes": ["Sites are numbered by element in the order of the structure's list, and are given only where an element's atoms differ by 0.05 e or more.", "A Bader charge is not an oxidation state: in a salt it's usually smaller, and in an alloy it also counts how the atoms share the space.", "Our own script averages the atoms' charges, and gives any maximum of the density on a bond between two like atoms of a non-metal or metalloid to those atoms.", "Electrons between the atoms, as in an electride, count as an atom's unless the density has a maximum there."], "structure": {"cell": {"a": 3.886, "c": 24.637}, "sites": [["Mg", "4e", 0, 0, 0.1477], ["Cu", "4d", 0, 0.5, 0.25], ["Cu", "8g", 0, 0.5, 0.0573], ["P", "2a", 0, 0, 0], ["P", "4e", 0, 0, 0.3024], ["P", "4e", 0, 0, 0.3919]], "relaxed_in": "r²SCAN", "starting_structure": "a guess, made by putting other elements into another crystal's structure, and relaxing or resizing it with learned potentials"}, "values": {"mean_charges_e": {"Mg": 1.68, "Cu": 0.21, "P": -0.92}, "charges_of_unlike_sites_e": {"P1": -0.83, "P2": -0.93, "P3": -0.95}, "mean_basin_volumes_Å3": {"Mg": 6.3, "Cu": 12.5, "P": 19.6}}, "ground_state": {"method": "r²SCAN", "program": "our DFT code", "energy_above_hull_meV_per_atom": 106, "magnetic_order": "none"}, "run_times": {"this_property": ["Our DFT code, r²SCAN single point with Bader charges (13 atoms, 484 k-points): 58 s on 4 vCPUs (Intel Xeon)."]}}